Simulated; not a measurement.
{"formula": "CaNiIn6", "space_group": "P4/mmm", "property": "plasma frequency and Fermi velocity", "method": {"name": "r²SCAN", "program": "The DFT code and BoltzTraP2 26.3.1", "known_error": "In our tests on 28 metals, its plasma frequencies missed the measured ones by 13% in the median and were mostly too high, most of all in the magnets Fe and FeSn, at 1.7 and 2.6 times the measured."}, "notes": ["BoltzTraP2 interpolated the bands from 660 irreducible k-points. The sums over the Fermi surface are at 300 K, without spin–orbit coupling. The plasma frequency is Drude's, unscreened. All electrons are taken to have one mean free path λ, which isn't calculated. Correlations that make electrons heavier are left out."], "structure": {"cell": {"a": 4.487, "c": 9.639}, "sites": [["Ca", "1a", 0, 0, 0], ["Ni", "1b", 0, 0, 0.5], ["In", "2h", 0.5, 0.5, 0.1433], ["In", "4i", 0, 0.5, 0.3435]], "relaxed_in": "r²SCAN", "starting_structure": "a guess, made by putting other elements into a known structure and scaling its cell"}, "values": {"plasma_frequency_eV": 5.06, "rms_fermi_velocity_1e5_m_per_s": 8.5, "resistivity_times_mean_free_path_1e-16_ohm_m2": 17.5, "lowest_plasma_frequency_eV": 4.87, "highest_plasma_frequency_eV": 5.16, "resistivity_times_mean_free_path_along_best_axis_1e-16_ohm_m2": 16.9, "resistivity_times_mean_free_path_along_worst_axis_1e-16_ohm_m2": 19.0}, "ground_state": {"method": "r²SCAN", "program": "dft", "energy_above_hull_meV_per_atom": 43, "magnetic_order": "none"}, "notes_on_the_results": {"notes": ["The plasma frequency is 5.16 eV in the ab plane and 4.87 along c, with a root mean square of 5.06. On their own k-mesh, these sums have 0.33 states per eV and atom at the Fermi level.", "The resistivity times λ is 16.9 × 10⁻¹⁶ Ω m² in the ab plane and 19.0 along c, with a harmonic mean of 17.5."]}, "run_times": {"this_property": ["r²SCAN single point with band energies, 2 runs (8 atoms, 216 k-points): 18 s (bands at 50 k-points) and 24 s (bands at 126 k-points) on 4 vCPUs (AMD EPYC).", "r²SCAN single point with band energies, 5 runs (8 atoms, 216 k-points): from 10 s (bands at 270 k-points) to 27 s (bands at 320 k-points) on 16 vCPUs, summing to 92 s.", "BoltzTraP2, band interpolation and Boltzmann transport, 4 runs (8 atoms, 6 bands): from 13 s (270 irreducible k-points) to 15 s (660 irreducible k-points) on 4 vCPUs (AMD EPYC), summing to 57 s.", "Together these used 31 vCPU-minutes."]}}